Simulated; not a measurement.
{"reaction": "TiF4 + CH3CH2OH → Ti(CH3CH2O)F3 + HF", "what": "Protolysis in the gas: the CH3CH2O of CH3CH2OH takes the place of F on Ti, and that leaves with its H.", "about": "One reaction of two uncharged molecules in the gas. The first is a precursor for atomic layer or chemical vapour deposition, a fragment of one or the product of its earlier exchanges, and the other a co-reactant, etchant, by-product or radical that it may meet. Such reactions run where doses overlap, and are only analogues of those on a surface. The reaction was listed by rule, so the same pair may react faster in another way, and its molecules may never have been made. Each is taken as a monomer, though some, such as BH3 and many of Al's, dimerise. Formulas show which atoms are joined, and no multiple bonds.", "method": {"program": "PySCF 2.15.1, in Gaussian basis sets with density fitting. Elements beyond Kr have scalar-relativistic core potentials, and lighter ones no relativity.", "search": "The learned potential OrbMol-v2 searched each molecule's shapes, conformers and spins. It sought the path from random guesses with the bonds half made, and by drawing the free molecules together, and followed each saddle down on both sides. Isomers of one complex are taken to interconvert freely.", "structures": "The lowest few forms of each molecule and the lowest path's saddles were relaxed in ωB97X-D3(BJ), in def2-TZVP with def2-SVP on C and H. So were that path's intermediates, and the reactants' complex and the deepest one where the potential binds them by over 34 kJ/mol, in one whole spin. That functional also gave the harmonic vibrations (by finite differences), the dipoles, the Mayer bond orders and the Hirshfeld charges, whose free atoms are spherical, spin-restricted Hartree–Fock ones.", "energies": "Single points on those structures in def2-TZVPD, with no counterpoise correction. ωB97M-V is the main method, and each molecule has the spin that is lowest in it. Open shells are unrestricted, and so is a singlet saddle, pair's complex or molecule with a partly filled d shell, where ωB97X-D3(BJ) finds that lower. Those states were tested for stability only in that functional, from which the others start. The d⁰ molecules of Cr, Ru and Os were tested too, unless a doubt says otherwise, but are taken as open shells only where all four functionals prefer that by 8 kJ/mol or more, since exact exchange favours it. Other singlet molecules are restricted and untested. r²SCAN has no exact exchange, and usually puts barriers too low. Spin–orbit coupling is left out, but for the levels of free O, OH and halogen atoms, which are from separate first-order PBE0 runs in our DFT code.", "CCSD(T)": "On restricted Hartree–Fock orbitals with a frozen core, in def2-TZVPP, plus MP2's change on going to def2-QZVPP. It isn't extrapolated to a complete basis. Transition metals' outer s and p shells, and the d shells of Ga to Br and In to I, are correlated in these valence bases with no counterpoise correction, which overbinds their saddles and complexes (by up to 26 kJ/mol, or 39%, in a few tests in MP2).", "thermal_terms": "Ideal gases at 1 bar, of rigid rotors with unscaled harmonic vibrations, each in one conformer. The entropy of modes under about 100 cm⁻¹ is damped by Grimme's formula. All the methods share these terms.", "rates": "Transition-state theory from the free reactants over each saddle, with Eckart's tunnelling. That is in series with their meeting, as hard spheres 5 Å across, and with the products' parting, by detailed balance with such a meeting (or for a single product, with its falling apart at kT/h). They're forward rates, in the limit of high pressure, with any complex in a steady state. An error of 10 kJ/mol changes one eightfold at 300 °C. The shared entropies' error can be tenfold too, and isn't in the spread."}, "known_errors": ["Against measurements on small molecules, ωB97M-V missed three of our five marks. Its reaction enthalpies are off by 7 kJ/mol on average (8%) in 27 cases with no transition metal, which passed, and by 20 (24%) in 14 with one, which missed. Its 16 rates of abstraction are off threefold on average, which passed. Its 12 other rates are off twentyfold, and their changes between like cases by 106%, which missed. The worst are its only two of transition metals: Ti(NMe2)4 with NH3 is ten million times too slow, for no known reason, and Fe(CO)4 with H2, which changes spin, 20,000 times too fast. Its 20 activation energies are off by 7 kJ/mol (42%), which missed. In that order CCSD(T), which lacks that Ti case, is off by 6%, 16%, elevenfold, eightfold and 21%. Four more cases have no calculated rate. Nearly all the rates are of silanes and germanes, and none is of Mo, W, Ru, Rh or Ir, nor of an exchange between centres, a silylation, an addition to an oxo or a transfer of O.", "In 47 random cases with a rate, most of them small, a separate search from other random starts gave one over ten times higher in 1 (2%), by 300,000 times, and over ten times lower in 2.", "DFT refines only the potential's lowest saddle for a stage, unless that fails. "], "molecules": {"TiF4": {"spin": "singlet", "reacting_bonds": ["Ti–F 1.74 Å, order 0.98"], "dipole_D": 0.0, "symmetry_number": 12}, "CH3CH2OH": {"spin": "singlet", "reacting_bonds": ["H–O 0.96 Å, order 0.98"], "dipole_D": 1.66, "symmetry_number": 1}, "Ti(CH3CH2O)F3": {"spin": "singlet", "reacting_bonds": ["Ti–O 1.74 Å, order 1.09"], "dipole_D": 3.56, "symmetry_number": 1}, "HF": {"spin": "singlet", "reacting_bonds": ["H–F 0.93 Å, order 0.97"], "dipole_D": 1.9, "symmetry_number": 1}}, "reaction_enthalpy_at_298_K_kJ_mol": {"ωB97M-V": 19.8, "PW6B95-D3(BJ)": 15.3, "PBE0-D3(BJ)": 16.4, "r²SCAN-D4": 21.0, "CCSD(T)": 8.2, "range": "12.8 kJ/mol, 79% of their mean size", "signs": "agree"}, "of_which_zero_point_kJ_mol": -6.8, "reaction_entropy_at_298_K_J_mol_K": 4.3, "ωB97M-V_reaction_free_energy_at_1_bar_kJ_mol": {"100 °C": 19.0, "200 °C": 19.8, "300 °C": 20.5, "400 °C": 21.3}, "paths": [{"whole_spin": "singlet", "tries": 240, "path": "The lowest found. A lower one may exist.", "stages": [{"saddle_between": "the reactants' complex and the products' complex, by descents in DFT", "imaginary_mode_cm-1": "602i", "enthalpy_over_the_free_reactants_at_298_K_kJ_mol": {"ωB97M-V": 14.8, "PW6B95-D3(BJ)": 16.6, "PBE0-D3(BJ)": 12.0, "r²SCAN-D4": 3.3, "CCSD(T)": 6.0, "range": "13.3 kJ/mol, 126% of their mean size", "signs": "agree"}, "of_which_zero_point_kJ_mol": -4.5, "entropy_at_298_K_J_mol_K": -155.2, "parting": ["Ti–F 2.12 Å, order 0.43", "H–O 1.24 Å, order 0.40"], "forming": ["Ti–O 1.92 Å, order 0.71", "H–F 1.12 Å, order 0.52"], "charge_on_the_first_reactants_atoms_e": -0.14, "structure_Å": "Ti 0.00 0.00 0.00; F -0.61 1.59 0.38; F -1.96 -0.77 0.15; F 0.52 -0.93 1.38; F 1.52 0.41 -0.79; C -0.97 0.68 -3.36; H -0.80 0.86 -4.44; H -0.51 1.51 -2.80; H -2.06 0.70 -3.19; C -0.37 -0.66 -2.96; H -0.82 -1.49 -3.53; H 0.72 -0.67 -3.12; O -0.60 -0.93 -1.57; H -1.64 -1.01 -0.90"}], "lowest_complexes_found": [{"what": "the reactants' complex", "enthalpy_over_the_free_reactants_at_298_K_kJ_mol": {"ωB97M-V": -61.5, "PW6B95-D3(BJ)": -58.7, "PBE0-D3(BJ)": -56.4, "r²SCAN-D4": -63.0, "range": "6.6 kJ/mol, 11% of their mean size", "signs": "agree"}, "entropy_at_298_K_J_mol_K": -142.9, "parting": ["Ti–F 1.77 Å, order 0.91", "H–O 0.97 Å, order 0.95"], "forming": ["Ti–O 2.24 Å, order 0.28", "H–F 2.49 Å, order 0.00"], "charge_on_the_first_reactants_atoms_e": -0.25}]}], "rates": {"°C": [100, 200, 300, 400], "log10_rate_constant_cm3_per_molecule_and_s": {"ωB97M-V": [-16.7, -16.2, -15.8, -15.6], "PW6B95-D3(BJ)": [-16.9, -16.3, -15.9, -15.7], "PBE0-D3(BJ)": [-16.2, -15.8, -15.5, -15.3], "r²SCAN-D4": [-15.1, -14.9, -14.8, -14.7], "CCSD(T)": [-15.3, -15.1, -15.0, -14.8], "range": [1.8, 1.4, 1.1, 1.0]}, "ωB97M-V_log10_chance_per_collision": [-7.2, -6.8, -6.5, -6.3], "ωB97M-V_limited_at_300_°C_by": "a saddle", "ωB97M-V_tunnelling_factor_at_the_highest_saddle": [1.1, 1.1, 1.0, 1.0]}, "run_times": ["search over shapes, conformers and spins, with the learned potential OrbMol-v2, 4 runs (2 to 12 atoms): 12 to 28 s each on 4 vCPUs (AMD EPYC, Intel Xeon).", "ωB97X-D3(BJ) relaxations and vibrations, and single points in four functionals, in PySCF, 2 runs (5 to 12 atoms): 105 to 698 s each on 8 vCPUs (AMD EPYC).", "ωB97X-D3(BJ) relaxations and vibrations, and single points in four functionals, in PySCF, 2 runs (2 to 9 atoms): 10 to 112 s each on 4 vCPUs (AMD EPYC, Intel Xeon).", "search for a reaction's path, with the learned potential OrbMol-v2, 2 runs (14 atoms): 408 to 495 s each on 16 vCPUs (AMD EPYC).", "ωB97X-D3(BJ) saddle search and vibrations, and single points in four functionals, in PySCF (14 atoms): 1,912 s on 8 vCPUs (AMD EPYC).", "ωB97X-D3(BJ) relaxation of a complex, its vibrations, and single points in four functionals, in PySCF (14 atoms): 1,041 s on 8 vCPUs (AMD EPYC).", "CCSD(T) in a triple-zeta basis, and MP2 in that and a quadruple-zeta one, in PySCF (14 atoms): 2,999 s on 32 vCPUs (Intel Xeon).", "CCSD(T) in a triple-zeta basis, and MP2 in that and a quadruple-zeta one, in PySCF (5 atoms): 162 s on 8 vCPUs (AMD EPYC).", "CCSD(T) in a triple-zeta basis, and MP2 in that and a quadruple-zeta one, in PySCF, 2 runs (2 to 9 atoms): 4 to 73 s each on 4 vCPUs (AMD EPYC, Intel Xeon).", "CCSD(T) in a triple-zeta basis, and MP2 in that and a quadruple-zeta one, in PySCF (12 atoms): 2,542 s on 16 vCPUs (AMD EPYC)."]}